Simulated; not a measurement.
{"formula": "GdThPd2", "space_group": "Amm2", "property": "magnetic ground state among collinear orders", "method": {"name": "r²SCAN", "program": "dft", "known_error": "On compounds whose moments are Gd's in our tests, it told rightly whether a magnet has a net moment or is an antiferromagnet in 74 of 88, and gave a net moment to 14 of the 68 antiferromagnets. Its competing phases and elements may have used any of our builds. Put on one zero, their energies agreed within 0.13 meV per atom in nine of ten, but about one magnetic run in fifty ended in another state."}, "notes": ["The moments are spins alone, and a site's is that within a sphere whose radius is about 0.4 of its atom's shortest bond.", "The values with spin–orbit coupling rest on a further run, with no atom moved and the spins started along c. All the others leave it out.", "The polarisation is averaged over about 0.1 eV.", "r²SCAN can choose the wrong magnetic order in a metal."], "caution": "Some of these results are doubtful; see the notes after them.", "structure": {"cell": {"a": 4.544, "b": 3.809, "c": 10.95}, "sites": [["Gd", "2a", 0, 0, 0], ["Th", "2b", 0.5, 0, 0.2724], ["Pd", "2a", 0, 0, 0.728], ["Pd", "2b", 0.5, 0, 0.5495]], "relaxed_in": "r²SCAN", "starting_structure": "a guess, made by putting other elements into another crystal's structure, and relaxing or resizing it with learned potentials"}, "values": {"magnetic_order": "ferromagnetic", "kind_of_order_is_decided_in_this_method": true, "net_moment_μB_per_formula_unit": 7.5, "magnetisation_T": 0.92, "site_moments_μB": {"Gd": 7.13, "Th": 0.04}, "spin_polarisation_at_fermi_level_percent": 4, "with_spin_orbit": {"sizes_of_spin_moments_μB": {"Gd": 7.11}, "net_spin_moment_μB_per_formula_unit": 7.46}, "without_it_on_the_same_k_points": {"sizes_of_spin_moments_μB": {"Gd": 7.13}, "net_spin_moment_μB_per_formula_unit": 7.5}, "list_of_orders": [{"order": "parallel spins", "energy_meV_per_magnetic_atom": 0}, {"order": "spins opposed in all of the Gd–Gd pairs at 3.81 Å, all at 4.56 Å and half at 5.79 Å", "energy_meV_per_magnetic_atom": 9.0}, {"order": "spins opposed in none of the Gd–Gd pairs at 3.81 Å, all at 4.56 Å and all at 5.79 Å", "energy_meV_per_magnetic_atom": 10.5}, {"order": "spins opposed in half of the Gd–Gd pairs at 3.81 Å, none at 4.56 Å and 1/4 at 5.79 Å", "energy_meV_per_magnetic_atom": 11.2}]}, "ground_state": {"method": "r²SCAN", "program": "dft", "energy_above_hull_meV_per_atom": 0}, "notes_on_the_results": {"notes": ["By their coarse meshes of k-points, the list's energies can be several meV off.", "This is the lowest state found from seven collinear starts. The list's distances and energies, per Gd, are from rougher runs with fewer k-points, on the structure relaxed from parallel spins. With the two compared states relaxed and with the full k-points, the best other state lies 5.9 meV per Gd higher. The list leaves out further states, from +16.2 up."]}}